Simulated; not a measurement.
{"formula": "Sc6AtO12", "space_group": "R-3", "property": "magnetic ordering temperature, exchange couplings and magnons", "method": {"name": "r²SCAN linear response, with a classical Monte Carlo", "program": "The DFT code and UppASD 6.0.2", "known_error": "Our tests had too few crystals with such spins to give its error."}, "notes": ["These values belong to the calculated collinear order, which may well not be the real one, and another order would have others.", "The spins are turned slightly, with all the electrons free to relax, and the energy is mapped on E = −Σ J e·e over pairs of unit vectors, so a positive J favours parallel spins.", "The response is on a k-mesh of 128 points, with 202 empty bands and a smearing of 0.05 eV.", "The Curie–Weiss temperature is much rougher than an ordering temperature, and can have the wrong sign where couplings compete.", "An element's sites are numbered as they come in the structure.", "The values leave out spin–orbit coupling.", "The remaining notes are on the crystal's structure and ground state.", "Nearly all the compounds of At from which the hull is built are copies of like elements' compounds, so a missing competing phase is likelier than usual.", "Spin–orbit coupling, left out unless a result names it, is strong in At. In our r²SCAN tests it raised four astatides' formation energies by 0.2 eV per At atom, lowered KAtF₄'s by as much, and narrowed the astatides' gaps by up to 0.9 eV.", "r²SCAN can choose the wrong magnetic order, or give one to a crystal that really has none."], "caution": "Some of these results are doubtful; see the notes after them.", "structure": {"cell": {"a": 9.42, "c": 8.805}, "sites": [["Sc", "18f", 0.0283, 0.2441, 0.6372], ["At", "3a", 0, 0, 0], ["O", "18f", 0.0226, 0.2139, 0.3929], ["O", "18f", 0.0215, 0.1971, 0.8774]], "relaxed_in": "r²SCAN", "starting_structure": "a guess, made by putting other elements into another crystal's structure, with its cell estimated from like compounds, by learned potentials and a fit to DFT's volumes"}, "values": {"curie_temperature_K": null}, "ground_state": {"method": "r²SCAN", "program": "dft", "energy_above_hull_meV_per_atom": 16, "magnetic_order": "ferromagnetic", "kind_of_order_is_decided_in_this_method": false}, "notes_on_the_results": {"notes": ["None of the figures below is given as a value, since its spins lie on molecules or small clusters, whose atoms turn together, and the model takes each atom for a spin of its own.", "In this calculation it is an insulator, with a gap of 0.33 eV. That is judged on a k-mesh, between whose points so narrow a gap may close. Its spins are At 0.25 and O2 0.12 μB, with what they induce around them.", "The chief couplings in meV, each with the first atom's number of such neighbours: At–O2 +13.5 (6 at 2.07 Å); O2–O2 +0.36 (1 at 2.77 Å), +6.7 (2 at 2.79 Å), +6.5 (2 at 3.06 Å), +0.10 (2 at 3.80 Å), +9.8 (1 at 4.14 Å).", "All of one atom's couplings add up to: At +78.2, O2 +49.5 meV. The model fades them out between 7 and 14 Å, and each sum is of the faded ones, though the chief couplings are given whole.", "Cooled in UppASD, the model ends in another collinear order, 0.62 meV per spin below this order. That gain is 2.2% of the cooled state's energy. In that state the O2–O2 pairs at 2.77 Å that are parallel in this order have a mean cosine of −1.00, and the O2–O2 pairs at 6.18 Å that are parallel in this order have a mean cosine of −1.00.", "In a classical Monte Carlo (UppASD) the cooled state orders at 8.2 K, against 219 K in mean field. That state isn't the collinear order that was calculated. The order's stiffness depends on distant couplings, which fade out of the model between 7 and 14 Å, so the Monte Carlo's figure is rough. The Curie–Weiss temperature is +204 K for these classical spins.", "With the same couplings, quantum spins that all had one S would have mean-field and Curie–Weiss temperatures (S + 1)/S times as large as these classical ones. But the model's moments differ in size, and if the real spins do too, no such factor holds.", "The remaining notes are on the crystal's structure and ground state.", "The magnetic order is undecided, since a rougher run with opposed spins, which are slight within the atomic spheres, ended near or below parallel spins and wasn't followed up.", "In r²SCAN, a gap as narrow as this crystal's is often half the real one, or less."]}, "run_times": {"this_property": ["r²SCAN single point (19 atoms, 81 k-points, spin-polarised, light settings): 29 s on 4 vCPUs (Intel Xeon).", "r²SCAN single point with exchange couplings (19 atoms, 128 k-points, spin-polarised): 15 min on 16 vCPUs (Intel Xeon).", "UppASD, classical Heisenberg Monte Carlo temperature scan with the model's ground state (7 spins and 1,252 couplings per cell, supercells of some thousands of spins): 35 s on 16 vCPUs (AMD EPYC).", "Together these used 4.3 vCPU-hours."]}}